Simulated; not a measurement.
{"material": "F-43m GaAs(110) on Pca2₁ HfO₂(110)", "family": "junctions of semiconductors and insulators", "design": {"substrate": "HfO2 Pca2_1", "film": "GaAs", "fit": 1}, "method": "One abrupt interface between two stoichiometric slabs in vacuum, at 0 K, with the film strained to the substrate. Indices are on the axes of each space group's standard setting. Each crystal was relaxed beforehand in r²SCAN+rVV10 in VASP. The learned potential PET-MAD ranked its faces and endings, and with D3 chose the arrangement, and but for magnetic metals and some other magnets set the film's thinning and inner displacements and each slab's far face, which DFT holds as they are. r²SCAN+rVV10 in our DFT code (PAW, 480 eV, dipole correction) relaxed up to 6 Å on each side of the interface, and the same atoms of each slab alone, for up to three pairs of endings. The values are those of the pair with the highest work of separation less the cost of its two cuts, which is the potential's less what the bare slabs gain in DFT. Band edges are those of the unstrained bulk crystals in HSE06, plus any spin–orbit shift from r²SCAN in VASP, lined up by the atoms' potentials in each slab's middle, and followed to the interface along any field there.", "check_against_measurements": {"summary": "The valence offsets were compared with published measurements on 103 pairs, whatever face was measured, and the conduction offsets on 40, many of them derived from measured gaps. They were 0.91 and 0.93 eV off (root mean square). Half of the valence offsets were within 0.38 eV, but 19 missed by over 1 eV, and the worst by 3.9 eV. Sorted afterwards, those with a face that is said to be made neutral by a partly filled plane, or with a warning of a field, did no better than predicting no change, and those with a gap of over 6 eV were about 1.2 eV off. The work and the dipole are unchecked. About a fifth of the library was added after this comparison: most of its magnets, ordered alloys and semimetals, every crystal of over 24 atoms, and those with Pr, Nd or a noble gas.", "properties": {"valence offset": {"bar": "missed, with a mean error in a change of 0.92 eV, against a bar of 0.35 and 1.76 for predicting no change", "least_change_taken_as_resolved": "0.95 eV"}, "conduction offset": {"bar": "missed, with a mean error in a change of 0.70 eV, against a bar of 0.35 and 1.42 for predicting no change", "least_change_taken_as_resolved": "0.95 eV"}}}, "known_limit": "Our DFT code often warns that a k-mesh, which is shifted off Γ, lacks the crystal's symmetry. For 107 bulk crystals with that warning, the HSE06 gaps were within 0.1 eV of VASP's. Its effect on the slabs is untested.", "warnings": ["Nothing tests how far the two crystals would react in time, or whether this interface could be grown. Other faces, endings or oxygen contents can give very different values."], "caution": "Some of these results are doubtful; see the notes after them.", "substrate": {"formula": "HfO2", "space_group": "Pca2_1", "lattice_lengths_A": [5.223, 5.015, 5.037], "face": "(110)", "cells_in_the_ending": 1, "outer_planes_before_relaxing": "HfO₃, Hf at 0.4 Å, O at 0.9 Å, O at 1.3 Å", "on_the_relaxed_bare_face": "each element's outermost atom lies at a depth of 0.0 Å for O and 0.4 Å for Hf", "hse06_gap_eV": 6.04, "r2scan_rvv10_gap_without_spin_orbit_coupling_eV": 4.95, "spin_orbit_coupling_included": true, "bare_ionisation_energy_eV": 7.11, "bare_electron_affinity_eV": 1.07}, "film": {"formula": "GaAs", "space_group": "F-43m", "lattice_lengths_A": [5.65, 5.65, 5.65], "face": "(110)", "cells_in_the_ending": 1, "outer_planes_before_relaxing": "GaAs, GaAs at 2.0 Å", "on_the_relaxed_bare_face": "each element's outermost atom lies at a depth of 0.0 Å for As and 0.7 Å for Ga", "note": "The lattice lengths are the unstrained crystal's, and the bare levels the strained film's.", "hse06_gap_eV": 1.31, "r2scan_rvv10_gap_without_spin_orbit_coupling_eV": 1.02, "spin_orbit_coupling_included": true, "bare_ionisation_energy_eV": 5.27, "bare_electron_affinity_eV": 3.96}, "fit": "3 cells of GaAs(110) on 2 of HfO₂(110), with [1-1-2] along [1-10], in 72.9 Å² and 192 atoms; the film is strained by +4.6% and +2.9% in the plane and −1.7% along its normal", "values": {"valence_offset_eV": 3.74, "conduction_offset_eV": -0.99, "work_of_separation_J_per_m2": 0.85, "shortest_distance_across_A": 1.85, "interface_dipole_eV": 1.9, "alignment": "straddling (type I), with the lower conduction edge in GaAs and the higher valence edge in GaAs"}, "standard_errors": {}, "definitions": {"valence_offset_eV": "The film's valence edge less the substrate's.", "conduction_offset_eV": "The film's conduction edge less the substrate's.", "work_of_separation_J_per_m2": "The energy to part the interface into two relaxed slabs, with the film still strained.", "shortest_distance_across_A": "The shortest distance between an atom of the substrate and one of the film.", "interface_dipole_eV": "How far joining raises the film's levels against the substrate's, from where a common vacuum level puts them."}, "search": ["the learned potential PET-MAD, with D3's dispersion, relaxed 64 placings of 2 pairs of endings, and has a work of separation of 0.90 J/m² for this one", "HfO₂ ends, before relaxing and in one cell of its face, in HfO₃, Hf at 0.4 Å, O at 0.9 Å, O at 1.3 Å", "GaAs ends, before relaxing and in one cell of its face, in GaAs, GaAs at 2.0 Å"], "other_endings": ["in the same DFT with HfO₂ ending in O, Hf₂O at 0.6 Å, O₂ at 0.9 Å, HfO₃ at 2.4 Å, which ranks 0.11 J/m² behind: valence offset +3.49 eV, conduction offset −1.24 eV, dipole +1.58 eV and work of separation 0.87 J/m², with a bare ionisation energy of 7.18 eV for HfO₂ and Ga–O nearest across (its joined cell's furthest atom, of O, moved 1.53 Å; less sure, for a rearranged joined cell and the start of a reaction or of mixing)"], "bonding": "shortest distance across 1.85 Å (Ga–O, the film's atom first); contacts within 1.17 times their covalent radii and 0.7 Å of both atoms' shortest: Ga–O 2.7 per nm² at 1.85–1.95 Å, As–Hf 2.7 per nm² at 2.78–2.83 Å", "structure": {"cell_A": [[0.0, 7.24, 0.0], [-10.074, 0.0, 0.0], [0.0, 0.0, 56.0]], "symbols": "O O O Hf Hf O O Hf Hf O O O O O O Hf Hf O O Hf Hf O O O O O O Hf Hf O O Hf Hf O O O O O O Hf Hf O O Hf Hf O O O O O O Hf Hf O O Hf Hf O O O O O O Hf Hf O O Hf Hf O O O O O O Hf Hf O O Hf Hf O O O O O O Hf Hf O O Hf Hf O O O O O O Hf Hf O O Hf Hf O O O O O O Hf Hf O O Hf Hf O O O Ga As Ga As Ga As Ga As Ga As Ga As Ga As Ga As Ga As Ga As Ga As Ga As Ga As Ga As Ga As Ga As Ga As Ga As Ga As Ga As Ga As Ga As Ga As Ga As Ga As Ga As Ga As Ga As Ga As Ga As Ga As Ga As Ga As Ga As Ga As Ga As", "substrate_atoms": 120, "positions_from_the_learned_potential_A": [[-3.82, 3.31, 7.58], [-1.64, 0.47, 7.61], [-1.22, 3.24, 7.75], [-5.0, 4.9, 8.02], [-5.1, 1.58, 8.05], [-4.19, 6.81, 8.1], [-1.77, 5.32, 8.91], [-2.51, 3.36, 9.33], [-2.5, 7.16, 9.35], [-3.76, 1.67, 9.68], [-4.29, 4.51, 9.78], [-1.22, 1.63, 9.79], [-3.78, 6.79, 11.15], [-1.81, 3.94, 11.2], [-1.26, 6.7, 11.29], [-5.02, 1.24, 11.47], [-5.06, 5.04, 11.61], [-4.33, 3.07, 12.06], [-1.82, 1.58, 12.51], [-2.52, 6.87, 13.01], [-2.52, 3.38, 13.14], [-3.78, 5.2, 13.29], [-4.34, 0.69, 13.36], [-1.26, 5.09, 13.4], [-3.78, 3.04, 14.8], [-1.82, 0.19, 14.84], [-1.26, 2.92, 14.91], [-5.03, 4.74, 15.06], [-5.03, 1.25, 15.18], [-4.34, 6.54, 15.69], [-1.82, 5.05, 16.12], [-2.52, 3.11, 16.63], [-2.52, 6.85, 16.76], [-3.78, 1.43, 16.9], [-4.34, 4.16, 16.98], [-1.26, 1.32, 17.01], [-3.78, 6.51, 18.42], [-1.82, 3.67, 18.45], [-1.26, 6.39, 18.53], [-5.03, 0.98, 18.67], [-5.03, 4.72, 18.8], [-4.32, 2.79, 19.31], [-1.74, 1.29, 19.87], [-2.53, 6.59, 20.26], [-2.56, 3.07, 20.39], [-3.78, 4.95, 20.52], [-4.24, 0.51, 20.62], [-1.25, 4.7, 20.71], [-3.81, 2.91, 22.11], [-1.79, 6.97, 22.2], [-1.28, 2.51, 22.38], [-5.14, 4.51, 22.35], [-5.01, 1.05, 22.47], [-4.56, 6.36, 22.85], [-1.53, 4.72, 23.6], [-2.65, 2.99, 23.95], [-2.79, 6.29, 23.94], [-3.49, 1.14, 23.89], [-3.98, 4.42, 24.22], [-1.87, 6.89, 25.51], [-8.86, 3.31, 7.58], [-6.67, 0.47, 7.61], [-6.25, 3.24, 7.75], [-10.04, 4.9, 8.02], [-0.06, 1.58, 8.05], [-9.23, 6.81, 8.1], [-6.81, 5.32, 8.91], [-7.55, 3.36, 9.33], [-7.53, 7.16, 9.35], [-8.8, 1.67, 9.68], [-9.32, 4.51, 9.78], [-6.26, 1.63, 9.79], [-8.82, 6.79, 11.15], [-6.85, 3.94, 11.2], [-6.3, 6.7, 11.29], [-10.05, 1.24, 11.47], [-0.02, 5.04, 11.61], [-9.37, 3.07, 12.06], [-6.86, 1.58, 12.51], [-7.55, 6.87, 13.01], [-7.55, 3.38, 13.14], [-8.81, 5.2, 13.29], [-9.38, 0.69, 13.36], [-6.29, 5.09, 13.4], [-8.81, 3.04, 14.8], [-6.86, 0.19, 14.84], [-6.29, 2.92, 14.91], [-10.07, 4.74, 15.06], [-10.07, 1.25, 15.18], [-9.38, 6.54, 15.69], [-6.86, 5.05, 16.12], [-7.55, 3.11, 16.63], [-7.55, 6.85, 16.76], [-8.81, 1.43, 16.9], [-9.38, 4.16, 16.98], [-6.29, 1.32, 17.01], [-8.81, 6.51, 18.42], [-6.86, 3.67, 18.45], [-6.29, 6.39, 18.53], [-10.07, 0.98, 18.67], [-10.07, 4.72, 18.8], [-9.37, 2.76, 19.3], [-6.85, 1.28, 19.74], [-7.55, 6.56, 20.22], [-7.55, 3.09, 20.32], [-8.82, 4.89, 20.5], [-9.36, 0.38, 20.6], [-6.3, 4.82, 20.63], [-8.83, 2.73, 22.02], [-6.87, 7.11, 22.04], [-6.31, 2.68, 22.05], [-0.01, 4.37, 22.34], [-0.05, 0.83, 22.35], [-9.3, 6.12, 22.9], [-6.79, 4.69, 23.62], [-7.63, 2.67, 23.71], [-7.59, 6.65, 23.88], [-8.92, 1.03, 23.96], [-9.16, 3.65, 24.53], [-6.38, 1.12, 24.17], [-5.95, 2.35, 47.78], [-4.96, 4.52, 48.42], [-5.71, 5.63, 46.34], [-4.86, 0.77, 46.28], [-5.72, 2.03, 44.3], [-4.87, 4.42, 44.32], [-5.71, 5.64, 42.35], [-4.86, 0.78, 42.35], [-5.71, 2.02, 40.38], [-4.86, 4.4, 40.38], [-5.71, 5.64, 38.42], [-4.86, 0.78, 38.42], [-5.71, 2.02, 36.46], [-4.86, 4.4, 36.46], [-5.71, 5.64, 34.49], [-4.86, 0.78, 34.49], [-5.71, 2.02, 32.53], [-4.86, 4.4, 32.53], [-5.72, 5.65, 30.6], [-4.89, 0.79, 30.58], [-5.81, 1.98, 28.59], [-4.85, 4.31, 28.68], [-5.87, 5.93, 27.23], [-4.83, 0.78, 26.72], [-9.31, 7.17, 47.78], [-8.31, 2.1, 48.42], [-9.07, 3.22, 46.34], [-8.21, 5.6, 46.28], [-9.08, 6.85, 44.3], [-8.23, 2.01, 44.32], [-9.07, 3.22, 42.35], [-8.22, 5.61, 42.35], [-9.07, 6.84, 40.38], [-8.22, 1.99, 40.38], [-9.07, 3.22, 38.42], [-8.22, 5.61, 38.42], [-9.07, 6.84, 36.46], [-8.22, 1.99, 36.46], [-9.07, 3.22, 34.49], [-8.22, 5.61, 34.49], [-9.07, 6.84, 32.53], [-8.22, 1.99, 32.53], [-9.05, 3.23, 30.48], [-8.22, 5.66, 30.54], [-9.05, 7.0, 28.59], [-8.29, 2.14, 28.38], [-9.4, 3.68, 26.4], [-8.22, 5.87, 26.58], [-2.59, 4.76, 47.78], [-1.6, 6.93, 48.42], [-2.35, 0.8, 46.34], [-1.5, 3.18, 46.28], [-2.36, 4.44, 44.3], [-1.52, 6.83, 44.32], [-2.35, 0.81, 42.35], [-1.5, 3.2, 42.35], [-2.35, 4.43, 40.38], [-1.5, 6.82, 40.38], [-2.35, 0.81, 38.42], [-1.5, 3.2, 38.42], [-2.35, 4.43, 36.46], [-1.5, 6.82, 36.46], [-2.35, 0.81, 34.49], [-1.5, 3.2, 34.49], [-2.35, 4.43, 32.53], [-1.5, 6.82, 32.53], [-2.37, 0.8, 30.59], [-1.5, 3.17, 30.57], [-2.37, 4.36, 28.58], [-1.44, 6.7, 28.77], [-2.38, 0.67, 26.95], [-1.69, 3.07, 26.59]], "relaxed_positions_A": [[-3.82, 3.31, 7.58], [-1.64, 0.47, 7.61], [-1.22, 3.24, 7.75], [-5.0, 4.9, 8.02], [-5.1, 1.58, 8.05], [-4.19, 6.81, 8.1], [-1.77, 5.32, 8.91], [-2.51, 3.36, 9.33], [-2.5, 7.16, 9.35], [-3.76, 1.67, 9.68], [-4.29, 4.51, 9.78], [-1.22, 1.63, 9.79], [-3.78, 6.79, 11.15], [-1.81, 3.94, 11.2], [-1.26, 6.7, 11.29], [-5.02, 1.24, 11.47], [-5.06, 5.04, 11.61], [-4.33, 3.07, 12.06], [-1.82, 1.58, 12.51], [-2.52, 6.87, 13.01], [-2.52, 3.38, 13.14], [-3.78, 5.2, 13.29], [-4.34, 0.69, 13.36], [-1.26, 5.09, 13.4], [-3.78, 3.04, 14.8], [-1.82, 0.19, 14.84], [-1.26, 2.92, 14.91], [-5.03, 4.74, 15.06], [-5.03, 1.25, 15.18], [-4.34, 6.54, 15.69], [-1.82, 5.05, 16.12], [-2.52, 3.11, 16.63], [-2.52, 6.85, 16.76], [-3.78, 1.43, 16.9], [-4.34, 4.16, 16.98], [-1.26, 1.32, 17.01], [-3.78, 6.51, 18.42], [-1.82, 3.67, 18.45], [-1.26, 6.39, 18.53], [-5.03, 0.98, 18.67], [-5.03, 4.72, 18.8], [-4.33, 2.79, 19.3], [-1.76, 1.29, 19.84], [-2.53, 6.58, 20.27], [-2.56, 3.08, 20.41], [-3.78, 4.95, 20.51], [-4.27, 0.49, 20.61], [-1.25, 4.7, 20.71], [-3.84, 2.91, 22.08], [-1.82, 6.98, 22.19], [-1.3, 2.5, 22.37], [-5.16, 4.51, 22.36], [-5.02, 1.05, 22.47], [-4.59, 6.36, 22.84], [-1.6, 4.72, 23.54], [-2.66, 2.99, 23.95], [-2.82, 6.3, 23.95], [-3.5, 1.14, 23.85], [-4.02, 4.39, 24.21], [-1.79, 6.93, 25.42], [-8.86, 3.31, 7.58], [-6.67, 0.47, 7.61], [-6.25, 3.24, 7.75], [-10.04, 4.9, 8.02], [-0.06, 1.58, 8.05], [-9.23, 6.81, 8.1], [-6.81, 5.32, 8.91], [-7.55, 3.36, 9.33], [-7.53, 7.16, 9.35], [-8.8, 1.67, 9.68], [-9.32, 4.51, 9.78], [-6.26, 1.63, 9.79], [-8.82, 6.79, 11.15], [-6.85, 3.94, 11.2], [-6.3, 6.7, 11.29], [-10.05, 1.24, 11.47], [-0.02, 5.04, 11.61], [-9.37, 3.07, 12.06], [-6.86, 1.58, 12.51], [-7.55, 6.87, 13.01], [-7.55, 3.38, 13.14], [-8.81, 5.2, 13.29], [-9.38, 0.69, 13.36], [-6.29, 5.09, 13.4], [-8.81, 3.04, 14.8], [-6.86, 0.19, 14.84], [-6.29, 2.92, 14.91], [-10.07, 4.74, 15.06], [-10.07, 1.25, 15.18], [-9.38, 6.54, 15.69], [-6.86, 5.05, 16.12], [-7.55, 3.11, 16.63], [-7.55, 6.85, 16.76], [-8.81, 1.43, 16.9], [-9.38, 4.16, 16.98], [-6.29, 1.32, 17.01], [-8.81, 6.51, 18.42], [-6.86, 3.67, 18.45], [-6.29, 6.39, 18.53], [-10.07, 0.98, 18.67], [-10.07, 4.72, 18.8], [-9.38, 2.76, 19.28], [-6.87, 1.27, 19.71], [-7.55, 6.55, 20.22], [-7.56, 3.09, 20.32], [-8.81, 4.88, 20.49], [-9.39, 0.36, 20.59], [-6.3, 4.82, 20.62], [-8.84, 2.7, 21.99], [-6.89, 7.12, 22.02], [-6.33, 2.67, 22.04], [-0.0, 4.36, 22.4], [-0.06, 0.82, 22.35], [-9.31, 6.13, 22.89], [-6.83, 4.68, 23.58], [-7.64, 2.68, 23.69], [-7.61, 6.66, 23.89], [-8.93, 1.04, 23.97], [-9.25, 3.67, 24.38], [-6.4, 1.12, 24.14], [-5.91, 2.28, 47.71], [-4.92, 4.45, 48.36], [-5.67, 5.56, 46.28], [-4.82, 0.7, 46.21], [-5.68, 1.96, 44.24], [-4.84, 4.36, 44.26], [-5.68, 5.57, 42.28], [-4.82, 0.72, 42.28], [-5.68, 1.95, 40.32], [-4.82, 4.34, 40.32], [-5.68, 5.57, 38.35], [-4.82, 0.72, 38.35], [-5.68, 1.95, 36.39], [-4.82, 4.34, 36.39], [-5.68, 5.57, 34.43], [-4.82, 0.72, 34.43], [-5.68, 1.95, 32.46], [-4.82, 4.34, 32.46], [-5.69, 5.57, 30.54], [-4.85, 0.72, 30.51], [-5.77, 1.86, 28.52], [-4.82, 4.2, 28.62], [-5.79, 5.83, 27.18], [-4.79, 0.68, 26.62], [-9.27, 7.11, 47.71], [-8.28, 2.04, 48.36], [-9.03, 3.15, 46.28], [-8.18, 5.53, 46.21], [-9.04, 6.79, 44.24], [-8.2, 1.94, 44.26], [-9.03, 3.16, 42.28], [-8.18, 5.55, 42.28], [-9.03, 6.78, 40.32], [-8.18, 1.93, 40.32], [-9.03, 3.16, 38.35], [-8.18, 5.55, 38.35], [-9.03, 6.78, 36.39], [-8.18, 1.93, 36.39], [-9.03, 3.16, 34.43], [-8.18, 5.55, 34.43], [-9.03, 6.78, 32.46], [-8.18, 1.93, 32.46], [-9.01, 3.17, 30.42], [-8.18, 5.59, 30.47], [-9.01, 6.93, 28.54], [-8.26, 2.07, 28.29], [-9.41, 3.65, 26.33], [-8.15, 5.78, 26.53], [-2.56, 4.7, 47.71], [-1.56, 6.87, 48.36], [-2.32, 0.74, 46.28], [-1.46, 3.12, 46.21], [-2.32, 4.37, 44.24], [-1.48, 6.77, 44.26], [-2.32, 0.75, 42.28], [-1.47, 3.13, 42.28], [-2.32, 4.37, 40.32], [-1.47, 6.75, 40.32], [-2.32, 0.75, 38.35], [-1.47, 3.13, 38.35], [-2.32, 4.37, 36.39], [-1.47, 6.75, 36.39], [-2.32, 0.75, 34.43], [-1.47, 3.13, 34.43], [-2.32, 4.37, 32.46], [-1.47, 6.75, 32.46], [-2.34, 0.74, 30.54], [-1.45, 3.1, 30.51], [-2.34, 4.31, 28.56], [-1.39, 6.63, 28.71], [-2.35, 0.63, 26.91], [-1.68, 3.02, 26.56]], "largest_force_eV_per_A": 0.06}, "notes_on_the_results": {"warnings": ["The joined cell has rearranged, moving an atom of O in HfO₂ by 1.8 Å, and another search could end elsewhere.", "The crystals have begun to react or mix, and the values include that. These atoms have lost at least half of their shortest bonds to their own crystal, and are bonded to the other: 1 O of HfO₂ (from Hf to Ga)."]}, "run_times": ["structure search with the learned potential PET-MAD and D3 (192 atoms): 490 s on 16 vCPUs (Intel Xeon).", "r²SCAN+rVV10 potentials and edges of a bulk crystal in our DFT code, 2 runs (2 to 12 atoms): 9 to 10 s each on 16 vCPUs (Intel Xeon).", "HSE06 band edges of a bulk crystal in our DFT code, 2 runs (2 to 12 atoms): 11 s each on 16 vCPUs (AMD EPYC, Intel Xeon).", "r²SCAN+rVV10 relaxation of a slab in our DFT code, 5 runs (72 to 192 atoms): 54 to 1,387 s each on 16 vCPUs (AMD EPYC).", "r²SCAN+rVV10 single point of a slab in our DFT code, 5 runs (72 to 192 atoms): 47 to 381 s each on 16 vCPUs (AMD EPYC)."]}